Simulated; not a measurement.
{"series": "Single impacts of an atom at 50 eV on Si₀.₅Ge₀.₅(100)-(2×1), with one Cl on each dimer atom, along the normal, aimed at point 1 of an evenly scattered sequence", "what_changes": "the projectile", "about": "These values are gathered from the members' own records, and the series may have further members that aren't given here. A pair of members is compared in the methods that have both. The methods disagree on it if two put it in opposite orders, each by more than any stated margin, and it's otherwise too close to tell if one is within that margin. Signs are counted likewise. A percentage is null where the mean size is within the margin. Agreement between methods doesn't show that they're right.", "quantities": [{"quantity": "the share of its energy that the projectile takes away, in %", "methods_and_checks": ["Each value is from one trajectory of a neutral atom into a slab at rest, by Born–Oppenheimer dynamics in VASP in the functional that is named. It hasn't been checked against measurements. The periodic cells are small, which can change what leaves and the damage. Such cells were tested against much larger ones with Ar, on a learned potential. Where either cell lost an atom off its top, both lost as many in about 70%. The counts of broken bonds differed by 28% of their mean. Bonds are judged by distance."], "members": [{"member": "Ar", "note": "In r²SCAN: The Ar is reflected, and keeps 0.93 eV (1.9% of its energy). Knocked off the top: Cl. The impact reaches the slab's back, so the slab wasn't relaxed. Its own record lists a doubt.", "r²SCAN": 1.9}, {"member": "Kr", "note": "In r²SCAN: The Kr is reflected, and keeps 2.06 eV (4.1% of its energy). Nothing else leaves within 1050 fs. The impact reaches the slab's back, so the slab wasn't relaxed. Its own record lists a doubt.", "r²SCAN": 4.1}]}, {"quantity": "the projectile's greatest depth beneath the host's highest atom, in Å", "methods_and_checks": ["Each value is from one trajectory of a neutral atom into a slab at rest, by Born–Oppenheimer dynamics in VASP in the functional that is named. It hasn't been checked against measurements."], "members": [{"member": "Ar", "note": "Its own record lists a doubt.", "r²SCAN": -1.16}, {"member": "Kr", "note": "Its own record lists a doubt.", "r²SCAN": -0.01}]}, {"quantity": "the greatest kinetic energy of any of the slab's atoms, in eV", "methods_and_checks": ["Each value is from one trajectory of a neutral atom into a slab at rest, by Born–Oppenheimer dynamics in VASP in the functional that is named. It hasn't been checked against measurements."], "members": [{"member": "Ar", "note": "Its own record lists a doubt.", "r²SCAN": 26.61}, {"member": "Kr", "note": "Its own record lists a doubt.", "r²SCAN": 27.21}]}, {"quantity": "the potential energy at the step with the greatest force on the projectile, in eV", "methods_and_checks": ["Single points in VASP on structures from one r²SCAN trajectory for each member, counted from the slab at rest and the projectile far away. All the methods share those structures, and what an impact leaves is partly chance, so their agreement doesn't make a jump between members a trend. No such energy has been checked against a measurement."], "members": [{"member": "Ar", "note": "Its own record lists a doubt.", "r²SCAN": 22.51, "r²SCAN+rVV10": 22.39, "PBEsol": 21.54, "RPBE": 22.61}, {"member": "Kr", "note": "Its own record lists a doubt.", "r²SCAN": 17.07, "r²SCAN+rVV10": 16.93, "PBEsol": 16.17, "RPBE": 17.22}], "agreement": {"margin": 0.2, "all methods": {"on_each_member's_sign": {"agree": 2, "disagree": 0}, "on_each_pair's_order": {"agree": 1, "disagree": 0}}, "r²SCAN+rVV10 against r²SCAN": {"on_each_member's_sign": {"agree": 2, "disagree": 0}, "on_each_pair's_order": {"agree": 1, "disagree": 0}, "mean_difference": -0.13, "mean_absolute_difference_as_percent_of_the_mean_size": 0.7, "mean_absolute_difference_in_changes_between_members_as_percent_of_their_mean_size": 0.4}, "PBEsol against r²SCAN": {"on_each_member's_sign": {"agree": 2, "disagree": 0}, "on_each_pair's_order": {"agree": 1, "disagree": 0}, "mean_difference": -0.935, "mean_absolute_difference_as_percent_of_the_mean_size": 4.7, "mean_absolute_difference_in_changes_between_members_as_percent_of_their_mean_size": 1.3}, "RPBE against r²SCAN": {"on_each_member's_sign": {"agree": 2, "disagree": 0}, "on_each_pair's_order": {"agree": 1, "disagree": 0}, "mean_difference": 0.125, "mean_absolute_difference_as_percent_of_the_mean_size": 0.6, "mean_absolute_difference_in_changes_between_members_as_percent_of_their_mean_size": 0.9}}}]}